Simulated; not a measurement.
{"property": "nucleation of a metal on a surface: a small cluster, flat against heaped", "metal": "Bi", "atoms": 6, "substrate": "Mo(110)", "series": ["Bi clusters on Mo(110), by the number of atoms", "Clusters of 6 atoms on Mo(110), by the metal", "Clusters of 6 Bi atoms, by the substrate"], "slab": "The slab was cut from the bulk crystal, and its lowest 48 atoms are held. Its cell has 96 atoms.", "method": "Plane-wave PAW DFT, with a dipole correction, a 3×3 k-mesh and 0.15 eV of Gaussian smearing, from which the energies are extrapolated to none. r²SCAN+rVV10 (cutoff 450 eV) chose the structures. RPBE (420 eV) and PBEsol (420 eV) relaxed those again wherever they give a value, with no wider search. Each of these has its own lattice constant. In the DFT code each final energy had a search for lower electronic states with collinear spins, which doesn't try every magnetic order. There is no spin–orbit, zero-point or thermal term, and no vibrations were calculated. The free atom is in each method's lowest state, which needn't be the real atom's.", "search": "The learned potentials PET-MAD-S v1.6.0 and PET-OMat-S v1.0.0 (with D3) relaxed 260 random, grown and altered starts, and any that split or came within 4.3 Å of its periodic image was dropped. r²SCAN+rVV10 at 450 eV on a 2×2 k-mesh shifted off Γ began to relax 15 of their low structures, and went on with 3, of which 3 had the full settings. A potential also chose some of the relaxations' steps, but every structure here ends on DFT's own forces (at most 0.06 eV/Å, or 0.08 in the other relaxed methods).", "definitions": "A cluster is heaped if an atom sits on top of others, or stands over 1.2 Å above one and clearly further from the slab, so an upright one counts. Any other is called flat, and can be tilted, puckered or even three-dimensional. Either may be a saddle. One under which a bond of the slab has parted counts apart, as reacted. Reactions, alloying and defects weren't searched for. But for their difference, the energies are of the lower of flat and heaped, and a positive binding is a gain.", "known_errors": "This method missed our own marks against measurements. In r²SCAN+rVV10, dimers' binding on metals had a median error of 47% (0.09 eV; always guessing the measured median gives 34%), too strong in 6 of 14, with the right sign in 10 of 11 changes over 0.1 eV. Lone atoms' binding, nearly all on metals, had a median error of 26% (0.53 eV; always guessing the measured median gives 15%), too strong in 21 of 26, with the right sign in 48 of 62 changes over 0.1 eV. Whether the flat cluster of six is the lower gave the observed wetting in 50 of 59 pairs, and wrongly said 'wets' in 9 and 'does not wet' in 0, while guessing that metals alone are wetted gets 50. No nitride, silica or passivated face was among these. A search of twice the effort from another seed, on 25 random pairs of this sort, ended over 0.1 eV lower for 8 of 129 structures and as much higher for 1 (by at most 1.2 eV, or 11% of that one's binding against free atoms). It found 6 forms that the first hadn't, and missed 3. With a denser mesh (and a metal one layer thicker) or a wider sheet, the binding per atom of 12 clusters of four against free atoms moved by at most 0.09 eV (2%). Heaped less flat moved by at most 0.11 eV (10% of its mean size), but for one case whose new search missed the lowest heap, by 2.0 eV.", "doubts": ["Some of these results are doubtful; see the notes after them."], "energies_eV": {"heaped less flat, for the whole cluster (positive if flat is lower)": {"r²SCAN+rVV10": 4.9, "RPBE": 4.14, "PBEsol": 4.58}, "binding per atom, against lone adatoms": {"r²SCAN+rVV10": -0.08, "RPBE": -0.1, "PBEsol": -0.05}, "binding of the last atom, against a lone adatom": {"r²SCAN+rVV10": 0.16, "RPBE": 0.08, "PBEsol": 0.14}, "binding per atom, against free atoms": {"r²SCAN+rVV10": 4.32, "RPBE": 3.65, "PBEsol": 4.59}, "binding against two clusters, of 4 and 2 atoms": {"r²SCAN+rVV10": 0.23, "RPBE": 0.11, "PBEsol": 0.2}, "binding against two clusters, of 3 and 3 atoms": {"r²SCAN+rVV10": 0.24, "RPBE": 0.13, "PBEsol": 0.17}}, "agreement_on_the_sign": {"heaped less flat, for the whole cluster (positive if flat is lower)": "all 3 methods agree", "binding per atom, against lone adatoms": "all 3 methods agree"}, "structures_in_r²SCAN+rVV10": {"surface_cell_ang": [[10.89, -7.7], [7.26, 10.27]], "flat": {"shape": "planar", "raised_atoms": 0, "distances_between_neighbours_ang": [3.28, 3.32, 3.34, 3.38, 3.76], "each_atom's_nearest_in_the_slab_ang": ["Mo 2.89, Mo 2.90, Mo 2.97", "Mo 2.87, Mo 2.88, Mo 3.01", "Mo 2.77, Mo 2.88, Mo 3.13", "Mo 2.77, Mo 2.90, Mo 3.11", "Mo 2.77, Mo 2.89, Mo 3.12, Mo 3.17", "Mo 2.77, Mo 2.90, Mo 3.13"], "heights_over_the_clean_slab's_highest_atom_but_H_ang": [2.43, 2.4, 2.3, 2.33, 2.32, 2.34], "largest_move_of_a_slab_atom_but_H_ang": 0.13, "bader_charge_e": -1.21, "atoms'_Hirshfeld_moments_muB": [0.0, 0.0, 0.0, 0.0, 0.0, 0.0], "moment_of_the_cell_muB": 0.0, "work_function_eV": 4.44, "binding_within_the_cluster_lifted_off_and_frozen_eV": 5.16, "binding_of_that_frozen_cluster_to_the_slab_eV": 20.74, "distance_to_its_periodic_image_ang": 5.9, "atoms_from_its_middle_ang": ["Bi -1.02 1.08 0.07", "Bi 2.02 -1.12 0.04", "Bi 4.22 1.39 -0.05", "Bi -2.30 4.10 -0.02", "Bi 0.35 -4.00 -0.03", "Bi -3.27 -1.45 -0.01"], "nearest_slab_atoms_ang": ["Mo -4.12 -2.61 -2.38", "Mo 5.05 2.63 -2.39", "Mo -0.49 -5.19 -2.39", "Mo -1.30 5.20 -2.37", "Mo 1.34 -2.57 -2.34", "Mo 3.18 -0.01 -2.35", "Mo -0.40 2.61 -2.29", "Mo -2.26 -0.01 -2.31", "Mo -3.22 2.52 -2.27", "Mo 0.47 0.02 -2.27", "Mo -4.12 5.15 -2.30", "Mo -1.37 -2.60 -2.23", "Mo 5.93 0.00 -2.27", "Mo 2.27 -5.15 -2.27", "Mo 2.28 2.59 -2.28", "Mo -5.00 -0.01 -2.28"]}, "heaped": {"shape": "three-dimensional", "raised_atoms": 2, "distances_between_neighbours_ang": [2.84, 3.15, 3.15, 3.15, 3.15, 3.57, 3.57], "each_atom's_nearest_in_the_slab_ang": ["Mo 2.76, Mo 2.89, Mo 3.07", "Mo 2.76, Mo 2.89, Mo 3.07", "Mo 4.83", "Mo 4.82", "Mo 2.76, Mo 2.89, Mo 3.07", "Mo 2.76, Mo 2.89, Mo 3.07"], "heights_over_the_clean_slab's_highest_atom_but_H_ang": [2.32, 2.32, 4.81, 4.81, 2.32, 2.32], "largest_move_of_a_slab_atom_but_H_ang": 0.13, "bader_charge_e": -0.84, "atoms'_Hirshfeld_moments_muB": [0.0, 0.0, 0.0, 0.0, 0.0, 0.0], "moment_of_the_cell_muB": 0.0, "work_function_eV": 4.23, "binding_within_the_cluster_lifted_off_and_frozen_eV": 8.41, "binding_of_that_frozen_cluster_to_the_slab_eV": 12.59, "distance_to_its_periodic_image_ang": 9.0, "atoms_from_its_middle_ang": ["Bi 0.71 -2.69 -0.83", "Bi -2.77 -0.22 -0.83", "Bi 1.16 -0.82 1.66", "Bi -1.16 0.82 1.66", "Bi -0.71 2.69 -0.83", "Bi 2.77 0.22 -0.83"], "nearest_slab_atoms_ang": ["Mo -0.04 -3.91 -3.19", "Mo 0.04 3.91 -3.19", "Mo -3.67 -1.34 -3.19", "Mo 3.67 1.34 -3.19", "Mo 1.79 -1.27 -3.10", "Mo -1.79 1.27 -3.10", "Mo 0.93 1.31 -3.03", "Mo -0.93 -1.31 -3.03", "Mo -4.56 1.28 -3.08", "Mo -2.72 3.87 -3.08", "Mo 2.72 -3.87 -3.08", "Mo 4.56 -1.28 -3.08"]}}, "lone_adatom": {"binding_against_the_free_atom_eV": {"r²SCAN+rVV10": 4.39, "RPBE": 3.75, "PBEsol": 4.64}, "in_r²SCAN+rVV10": {"each_atom's_nearest_in_the_slab_ang": ["Mo 2.80, Mo 2.80, Mo 3.11, Mo 3.13"], "heights_over_the_clean_slab's_highest_atom_but_H_ang": [2.27], "largest_move_of_a_slab_atom_but_H_ang": 0.08, "bader_charge_e": -0.28, "atoms'_Hirshfeld_moments_muB": [0.0], "moment_of_the_cell_muB": 0.0, "work_function_eV": 4.7}}, "free_atom's_unpaired_electrons": {"r²SCAN+rVV10": 3.0, "RPBE": 3.0, "PBEsol": 3.0}, "clean_slab_in_r²SCAN+rVV10": {"work_function_eV": 4.75}, "other_runs": "Those of the lone adatom, the clean slab and the other references are in this pair's record of two atoms, and each smaller cluster's in its own.", "notes_on_the_results": {"doubts": ["With 5 Bi a learned potential gave a lower structure that came too near its periodic image, such as an endless chain, so a larger cell may hold a lower and longer shape."]}, "run_times": ["search for a cluster's structures on the learned potential PET-MAD-S v1.6.0 (102 atoms): 706 s on 8 vCPUs (AMD EPYC).", "search for a cluster's structures on the learned potential PET-OMat-S v1.0.0 (102 atoms): 819 s on 8 vCPUs (Intel Xeon).", "r²SCAN+rVV10 points of a first look at a cluster (first steps chosen on PET-MAD-S v1.6.0, corrected to them), in the DFT code, 8 runs (102 atoms): 234 to 437 s each on 8 vCPUs (AMD EPYC 9755, Intel Xeon).", "r²SCAN+rVV10 points of a first look at a cluster (first steps chosen on PET-OMat-S v1.0.0, corrected to them), in the DFT code, 7 runs (102 atoms): 195 to 461 s each on 8 vCPUs (AMD EPYC 9755, Intel Xeon).", "r²SCAN+rVV10 points that relax a cluster (first steps chosen on PET-MAD-S v1.6.0, corrected to them), in the DFT code, 2 runs (102 atoms): 203 to 210 s each on 8 vCPUs (AMD EPYC 9755).", "r²SCAN+rVV10 points that relax a cluster, with the search for lower states (first steps chosen on PET-OMat-S v1.0.0, corrected to them), in the DFT code (102 atoms): 619 s on 32 vCPUs (Intel Xeon).", "r²SCAN+rVV10 points that relax a cluster, with the search for lower states (first steps chosen on PET-MAD-S v1.6.0, corrected to them), in the DFT code, 2 runs (102 atoms): 541 to 1,800 s each on 32 vCPUs (AMD EPYC, Intel Xeon).", "RPBE points that relax a cluster, with the search for lower states (first steps chosen on PET-MAD-S v1.6.0, corrected to them), in the DFT code, 2 runs (102 atoms): 423 to 506 s each on 32 vCPUs (AMD EPYC 9755).", "PBEsol points that relax a cluster, with the search for lower states (first steps chosen on PET-MAD-S v1.6.0, corrected to them), in the DFT code, 2 runs (102 atoms): 238 to 522 s each on 32 vCPUs (AMD EPYC, AMD EPYC 9755).", "r²SCAN+rVV10 single points of a cluster lifted off its slab, with the search for lower states, in the DFT code, 2 runs (6 atoms): 218 to 504 s each on 8 vCPUs (AMD EPYC 9755, Intel Xeon)."]}